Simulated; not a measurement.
{"property": "binding of a point defect to a dislocation", "host": "Ir", "host_structure": "fcc", "dislocation": "1/2⟨110⟩ 60° dislocation", "burgers_vector": "1/2⟨110⟩, 2.71 Å long", "line": "⟨110⟩", "glide_plane": "{111}", "defect": "Hf in place of Ir", "series": ["Substitutes for Ir, and its vacancy, at the 1/2⟨110⟩ 60° dislocation in Ir, by defect", "Hf in place of Ir at the dislocations of Ir, by dislocation", "Substitutional Hf at the 1/2⟨110⟩ 60° dislocation in fcc elements, by host"], "definition": "The defect's energy in the perfect crystal less that at its best place found at the core, each over the same cell without it, so that a positive value means attraction. The defect is defined by the atoms added and removed, and may take any shape.", "cell": "A periodic cell of 630 atoms, 8.1 Å long along the line, has two straight dislocations of opposite sign. Each lies 24 Å from the nearest other, and the cell was strained to cancel its mean normal stresses across the line, which leaves shear stresses of up to 2.5 GPa. Like dislocations repeat every 41 Å on a glide plane, which makes a split or spread core narrower than a lone one. One dislocation takes the defect.", "method": "Plane-wave PAW DFT in our DFT code, at 0 K, with no vibrations or spin–orbit coupling. Every run has a cutoff of 330 eV (the middle of its fade, and below the program's default for many elements), with our DFT code's larger frozen core for Ir, and Gaussian smearing of 0.25 eV. PBEsol relaxed the structures, at its own lattice. The values in r²SCAN and RPBE are single points on those, scaled to each one's own volume. Each supercell's energy follows our DFT code's search for lower electronic states, magnetic ones included. The reference is a perfect supercell of 243 atoms with the same length along the line. Forces are under 0.02 eV/Å, with the atoms over 11 Å across the line from the defect held, on a 1×1×2 k-mesh that is shifted by a quarter step. Half-shifted meshes of 2×2×8 and 3×3×8 in the two cells, run from the same moments with no new search, change PBEsol's binding by +0.03 eV, which is added to each method's value. They also decide between places within 0.08 eV.", "search": "At the core the learned potential PET-MAD made 42 relaxations, from unlike sites and from random leaps. DFT relaxed 5 structures: the lowest of those and some sites picked for their strain or bonding. The perfect crystal was searched likewise, with 1 in DFT.", "known_errors": "This kind of calculation narrowly missed its check against measurements. r²SCAN gave 9 of 13 bindings within a factor of 1.5 (median error 18%), while H in Al, N in Fe, O in Ta and Ag in Al were 36 to 70% too weak. Differences between like cases had 13 of 16 signs right, but a median error of 53%, where 50% was allowed. That covers only the hosts Al, Fe, Ni, Cu, Ag, Ta and W. In a test with embedded-atom potentials, this cell bound a vacancy 15% more strongly in Al and 26% more strongly in Cu than a cell over twice as wide. In 5 DFT repeats, a line at least half as long again changed the binding by 0.015 eV (3%) on average. In 11 random cases, a search twice as wide and from another seed changed none by over 0.03 eV (3%). On nine bindings in Al, Cu, Mo and W, eight of them in smaller cells, r²SCAN in VASP differed by 0.012 eV (2%) on average, and by at most 0.035 eV (9%). On 27 in Al, Nb and Ta it differed by 0.029 eV (4%) on average, and most for Fe, whose moments differed too: by 0.12 eV (14%) in Ta, and by 0.23 eV in Nb, where our DFT code found no binding. In 58 tests of r²SCAN, PBEsol and RPBE on small cells, these settings gave forces within 0.5% of those at 600 eV with the default cores.", "binding_energy_eV": {"PBEsol": 0.97, "r²SCAN": 0.99, "RPBE": 0.92}, "agreement": "All find attraction. They span 0.07 eV, or 7% of their mean size.", "by_place": {"about": "PBEsol's binding at each unlike place that it relaxed, on the relaxations' mesh, plus the finer meshes' change of the best place's binding. So the other rows can be 0.1 eV off.", "columns": ["x from the core's middle (Å)", "y", "the clean site's volume (% over the crystal's)", "nearest atoms", "binding (eV)"], "rows": [[-3.4, 1.3, 8.2, "13 Ir at 2.66–3.15 Å", 0.97], [-0.9, 1.3, 5.9, "12 Ir at 2.66–2.94 Å", 0.9], [0.2, -12.1, -0.2, "12 Ir at 2.70–2.75 Å", 0.04, "between the dislocations"], [-2.7, -3.2, -3.2, "12 Ir at 2.64–2.78 Å", -0.23], [-3.5, -0.8, -2.1, "12 Ir at 2.62–3.17 Å", -0.31]]}, "structures_in_PBEsol": {"about": "Of the main states. Atoms are given in Å from the guest, with z along the line, and at the core y normal to {111}. The crystal's nearest neighbours are 2.71 Å apart. A Löwdin charge depends on its basis, and suits only a comparison of the two places.", "clean_core": {"atoms_unlike_the_crystal's_by_common_neighbour_analysis_in_2.71_ang_of_line": {"hcp": 7, "other": 3}}, "at_the_core": {"ang_from_the_core's_middle": 3.6, "side": "away from the extra half-plane (stretched)", "clean_site's_Voronoi_volume_percent_over_the_crystal's": 8.2, "nearest_atoms": "13 Ir at 2.66–3.15 Å", "ang_off_its_site": 0.07, "host_atoms_that_moved_over_0.3_bonds": 0, "Lowdin_charge_e": -0.02, "moment_added_to_the_cell_muB": 0.0, "atoms": ["Hf 0.00 0.00 0.00", "Ir -0.13 -2.31 1.31", "Ir 0.02 0.04 -2.69", "Ir 0.02 0.04 2.70", "Ir -0.88 2.25 -1.26", "Ir -0.13 -2.31 -1.49", "Ir 1.65 2.22 0.14", "Ir -0.88 2.24 1.46", "Ir 2.60 0.06 -1.34", "Ir 2.60 0.06 1.40", "Ir -2.62 0.13 1.37", "Ir -2.63 0.13 -1.35", "Ir 2.08 -2.17 -0.11", "Ir -2.31 -2.14 -0.06", "Ir 1.61 2.20 -2.57", "Ir 1.61 2.19 2.83", "Ir 2.09 -2.22 2.59", "Ir -3.30 2.35 0.08"]}, "in_the_perfect_crystal": {"nearest_atoms": "12 Ir at 2.70–2.74 Å", "ang_off_its_site": 0.0, "host_atoms_that_moved_over_0.3_bonds": 0, "Lowdin_charge_e": -0.12, "moment_added_to_the_cell_muB": 0.0, "atoms": ["Hf 0.00 0.00 0.00", "Ir 0.00 0.00 2.70", "Ir 0.00 0.00 -2.70", "Ir 2.37 0.00 1.36", "Ir -0.79 2.24 1.36", "Ir 1.58 2.23 0.00", "Ir -2.37 0.00 -1.36", "Ir 0.79 -2.24 -1.36", "Ir -1.58 -2.23 0.00", "Ir 0.79 -2.24 1.36", "Ir -0.79 2.24 -1.36", "Ir 2.37 0.00 -1.36", "Ir -2.37 0.00 1.36", "Ir 1.56 2.21 2.70", "Ir -1.56 -2.21 -2.70", "Ir 1.56 2.20 -2.71", "Ir -1.56 -2.21 2.71", "Ir -3.12 2.21 0.00", "Ir 3.12 -2.21 0.00"]}}, "run_times": ["PBEsol relaxation of the host alone in the dipole's cell, with a search for lower electronic states, in our DFT code (630 atoms): 256 s on one H200.", "a search of a defect's sites and shapes, with the learned potential PET-MAD, 2 runs (243 to 630 atoms): 135 to 355 s each on 16 vCPUs (AMD EPYC).", "PBEsol relaxation of the defect in the dipole's cell, with a search for lower electronic states, in our DFT code, 4 runs (630 atoms): 204 to 228 s each on one H100.", "PBEsol relaxation of the defect in the dipole's cell, with a search for lower electronic states, in our DFT code (630 atoms): 218 s on one H200.", "PBEsol single point of the host alone in the dipole's cell, on a finer mesh, in our DFT code, 2 runs (630 atoms): 245 to 369 s each on one H200.", "PBEsol single point of the defect in the dipole's cell, on a finer mesh, in our DFT code, which lacked memory, which ended unfinished, 2 runs: 504 to 525 s each on 32 vCPUs (AMD EPYC).", "PBEsol single point of the defect in the dipole's cell, on a finer mesh, in our DFT code, 2 runs (630 atoms): 337 to 490 s each on one H100.", "r²SCAN single point of the defect in the dipole's cell, with a search for lower electronic states, in our DFT code (630 atoms): 296 s on one H100.", "r²SCAN single point of the host alone in the dipole's cell, with a search for lower electronic states, in our DFT code (630 atoms): 294 s on one H200.", "RPBE single point of the defect in the dipole's cell, with a search for lower electronic states, in our DFT code (630 atoms): 192 s on one H100.", "RPBE single point of the host alone in the dipole's cell, with a search for lower electronic states, in our DFT code (630 atoms): 198 s on one H200.", "PBEsol relaxation of the host alone in the perfect supercell, with a search for lower electronic states, in our DFT code (243 atoms): 751 s on 16 vCPUs (AMD EPYC).", "PBEsol relaxation of the defect in the perfect supercell, with a search for lower electronic states, in our DFT code (243 atoms): 879 s on 16 vCPUs (AMD EPYC).", "PBEsol single point of the host alone in the perfect supercell, on a finer mesh, in our DFT code (243 atoms): 41 s on one H200.", "PBEsol single point of the defect in the perfect supercell, on a finer mesh, in our DFT code (243 atoms): 41 s on one H100.", "r²SCAN single point of the defect in the perfect supercell, with a search for lower electronic states, in our DFT code (243 atoms): 1,120 s on 16 vCPUs (AMD EPYC).", "r²SCAN single point of the host alone in the perfect supercell, with a search for lower electronic states, in our DFT code (243 atoms): 1,219 s on 16 vCPUs (AMD EPYC).", "RPBE single point of the defect in the perfect supercell, with a search for lower electronic states, in our DFT code (243 atoms): 663 s on 16 vCPUs (AMD EPYC).", "RPBE single point of the host alone in the perfect supercell, with a search for lower electronic states, in our DFT code (243 atoms): 890 s on 16 vCPUs (AMD EPYC)."]}